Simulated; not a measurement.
{"material": "P6/mmm NbB₂(10-11) on P-4m2 CdZnTe₂(100) [zincblende (110)]", "family": "metals on semiconductors and insulators", "design": {"substrate": "CdZnTe2", "film": "NbB2", "fit": 1}, "method": "One abrupt interface between two stoichiometric slabs in vacuum, at 0 K, with the film strained to the substrate. Indices are on the axes of each space group's standard setting. Each crystal was relaxed beforehand in r²SCAN+rVV10 in VASP. The learned potential PET-MAD ranked its faces and endings, and with D3 chose the arrangement, and but for magnetic metals and some other magnets set the film's thinning and inner displacements and each slab's far face, which DFT holds as they are. r²SCAN+rVV10 in our DFT code (PAW, 480 eV, dipole correction) relaxed up to 6 Å on each side of the interface, and the same atoms of each slab alone, for up to three pairs of endings. The values are those of the pair with the highest work of separation less the cost of its two cuts, which is the potential's less what the bare slabs gain in DFT. Band edges are those of the unstrained bulk crystals in HSE06, plus any spin–orbit shift from r²SCAN in VASP, lined up by the atoms' potentials in each slab's middle, and followed to the interface along any field there.", "check_against_measurements": {"summary": "The barriers were compared with published measurements on 249 pairs, whatever face was measured and with a pair's two barriers related by its measured gap, and were 0.45 eV off for electrons and 0.53 for holes (root mean square), with the largest misses on wide gaps. Their differences between two substrates under one metal beat predicting none, though for electrons only narrowly without the gaps of over 5 eV, but those between two metals on one substrate didn't: they were 0.44 eV off against 0.38, though 70% of those measured at 0.2 eV or more had the right sign. The works were compared with those of 62 pairs, mostly from liquid drops on ceramics or glass and then raised by 28% (the median by which the solid metals' calculated surface energies exceed their liquids' measured surface tensions), and were 0.76 J/m² too high on average, most of all on nitrides, SiC and diamond, and their differences were worse than predicting none (1.04 against 0.54 J/m²). The dipole is unchecked. Where two metals' barriers were calculated to differ by 0.65 eV or more, the measured difference was typically a third of that, so a ranking of metals is the calculation's, and may not hold in real contacts. The 25 electron barriers that were calculated at 0.6 eV or less, with 1.5 eV or more for holes, were 0.5 eV too low on average. About a fifth of the library was added after this comparison: most of its magnets, ordered alloys and semimetals, every crystal of over 24 atoms, and those with Pr, Nd or a noble gas. Eleven electron barriers with those metals, seven of them Cr's, were then 0.77 eV off, or 0.43 without Cr on BN, which was 2.2 eV too low. Three more were stopped unfinished.", "properties": {"electron barrier": {"bar": "missed, with an error in a change of substrate of 0.63 eV, against a bar of 0.40 and 1.31 for predicting no change", "least_change_taken_as_resolved": "0.65 eV"}, "hole barrier": {"bar": "missed, with an error in a change of substrate of 0.80 eV, against a bar of 0.40 and 1.71 for predicting no change", "least_change_taken_as_resolved": "0.8 eV"}}, "failed": {"a barrier's change between two metals on one substrate": "an error of 0.44 eV, against a bar of 0.40 and 0.38 for predicting no change", "work of separation": "an error in a change of 1.04 J/m², against a bar of 0.45 and 0.54 for predicting no change"}}, "known_limit": "Against measurements of liquid metals on crystals with a gap, this method's works of separation did worse than predicting no change. They are those of ideal, clean faces, and can be many times the measured ones, above all on diamond, SiC and nitrides.", "warnings": ["Under this face, CdZnTe₂'s ordered cell has planes with unlike shares of Cd and Zn, where a random alloy's are alike. So its bare levels and the values belong to this ordering and ending, and needn't be the alloy's.", "CdZnTe₂ is a small ordered cell, which stands for a crystal whose mixed atoms are usually disordered. Its gap and band edges may differ from a random one's by a few tenths of an eV.", "Nothing tests how far the two crystals would react in time, or whether this interface could be grown. Other faces, endings or oxygen contents can give very different values."], "substrate": {"formula": "CdZnTe2", "space_group": "P-4m2", "lattice_lengths_A": [4.431, 4.431, 6.381], "face": "(100)", "cells_in_the_ending": 1, "outer_planes_before_relaxing": "CdTe, ZnTe at 2.2 Å", "on_the_relaxed_bare_face": "each element's outermost atom lies at a depth of 0.0 Å for Te, 0.7 Å for Cd and 2.3 Å for Zn", "hse06_gap_eV": 1.53, "r2scan_rvv10_gap_without_spin_orbit_coupling_eV": 1.36, "spin_orbit_coupling_included": true, "bare_ionisation_energy_eV": 5.32, "bare_electron_affinity_eV": 3.79}, "film": {"formula": "NbB2", "space_group": "P6/mmm", "lattice_lengths_A": [3.098, 3.098, 3.32], "face": "(10-11)", "cells_in_the_ending": 1, "outer_planes_before_relaxing": "B, Nb at 0.3 Å, B at 0.7 Å, B at 2.1 Å", "on_the_relaxed_bare_face": "each element's outermost atom lies at a depth of 0.0 Å for B and 0.4 Å for Nb", "note": "The lattice lengths are the unstrained crystal's, and the bare levels the strained film's.", "bare_work_function_eV": 4.46}, "fit": "4 cells of NbB₂(10-11) on 2 of CdZnTe₂(100), with [1-210] along [001], in 56.5 Å² and 112 atoms; the film is strained by +3.8% and +3.0% in the plane and −1.0% along its normal", "values": {"electron_barrier_eV": 0.69, "hole_barrier_eV": 0.84, "work_of_separation_J_per_m2": 0.98, "shortest_distance_across_A": 2.34, "interface_dipole_eV": -0.02}, "standard_errors": {"work_of_separation_J_per_m2": 0.03, "electron_barrier_eV": 0.02, "hole_barrier_eV": 0.02, "interface_dipole_eV": 0.08, "shortest_distance_across_A": 0.09}, "definitions": {"electron_barrier_eV": "The substrate's conduction edge less the Fermi level.", "hole_barrier_eV": "The Fermi level less the substrate's valence edge.", "work_of_separation_J_per_m2": "The energy to part the interface into two relaxed slabs, with the film still strained.", "shortest_distance_across_A": "The shortest distance between an atom of the substrate and one of the film.", "interface_dipole_eV": "How far joining raises the film's levels against the substrate's, from where a common vacuum level puts them.", "standard_errors": "Rough allowances for tied endings, a field in a slab, charge in r²SCAN's bands or a semimetal's gap on the k-mesh. They aren't statistical, and leave out the method's own error."}, "search": ["the learned potential PET-MAD, with D3's dispersion, relaxed 32 placings of 2 pairs of endings, and has a work of separation of 1.07 J/m² for this one", "CdZnTe₂ ends, before relaxing and in one cell of its face, in CdTe, ZnTe at 2.2 Å", "NbB₂ ends, before relaxing and in one cell of its face, in B, Nb at 0.3 Å, B at 0.7 Å, B at 2.1 Å", "CdZnTe₂'s indices are on its ordered cell's axes, and its (100) is the (110) face of its parent zincblende"], "other_endings": ["in the same DFT with CdZnTe₂ ending in ZnTe, CdTe at 2.2 Å, which ranks 0.06 J/m² behind: electron barrier 0.73 eV, hole barrier 0.80 eV, dipole −0.17 eV and work of separation 0.92 J/m², with a bare ionisation energy of 5.42 eV for CdZnTe₂ and B–Zn nearest across (its joined cell's furthest atom, of Zn, moved 0.49 Å)", "another pair of endings ties with the first, in this ranking or in the potential's alone, so its values could have come first"], "bonding": "shortest distance across 2.34 Å (B–Cd, the film's atom first); contacts within 1.17 times their covalent radii and 0.7 Å of both atoms' shortest: B–Cd 3.5 per nm² at 2.34–2.40 Å, Nb–Te 5.3 per nm² at 2.95–3.11 Å", "structure": {"cell_A": [[0.0, 6.381, 0.0], [-8.861, 0.0, 0.0], [0.0, 0.0, 48.0]], "symbols": "Zn Te Cd Te Zn Te Cd Te Zn Te Cd Te Zn Te Cd Te Zn Te Cd Te Zn Te Cd Te Zn Te Cd Te Zn Te Cd Te Zn Te Cd Te Zn Te Cd Te B Nb B B Nb B B Nb B B Nb B B Nb B B Nb B B Nb B B Nb B B Nb B B Nb B B Nb B B Nb B B Nb B B Nb B B Nb B B Nb B B Nb B B Nb B B Nb B B Nb B B Nb B B Nb B B Nb B B Nb B", "substrate_atoms": 40, "positions_from_the_learned_potential_A": [[-2.22, 2.78, 8.14], [-4.43, 1.64, 7.35], [-4.43, 0.09, 9.69], [-2.22, 4.72, 9.86], [-2.22, 3.19, 12.02], [-4.43, 1.73, 12.02], [-4.43, 0.0, 14.23], [-2.22, 4.65, 14.23], [-2.22, 3.19, 16.45], [-4.43, 1.73, 16.45], [-4.43, 0.0, 18.66], [-2.22, 4.65, 18.66], [-2.22, 3.19, 20.88], [-4.43, 1.73, 20.88], [-4.44, 0.1, 23.16], [-2.24, 4.72, 23.06], [-2.21, 3.19, 25.16], [-4.38, 1.75, 25.46], [-4.23, 6.26, 27.55], [-1.9, 4.44, 27.6], [-6.65, 2.78, 8.14], [-0.0, 1.64, 7.35], [-8.86, 0.09, 9.69], [-6.65, 4.72, 9.86], [-6.65, 3.19, 12.02], [0.0, 1.73, 12.02], [0.0, 0.0, 14.23], [-6.65, 4.65, 14.23], [-6.65, 3.19, 16.45], [0.0, 1.73, 16.45], [0.0, 0.0, 18.66], [-6.65, 4.65, 18.66], [-6.65, 3.19, 20.88], [0.0, 1.73, 20.88], [-8.81, 6.34, 23.05], [-6.59, 4.65, 23.07], [-6.66, 3.17, 25.26], [-0.02, 1.74, 25.22], [-8.82, 0.41, 27.65], [-6.69, 4.89, 27.21], [-4.27, 2.91, 40.65], [-2.42, 1.32, 40.29], [-4.92, 1.32, 40.25], [-6.08, 1.32, 38.68], [-4.17, 2.92, 38.3], [-6.67, 2.92, 37.99], [-3.41, 1.32, 36.6], [-5.91, 1.32, 36.26], [-3.96, 2.92, 35.91], [-5.13, 2.92, 34.54], [-3.18, 1.32, 34.19], [-5.69, 1.32, 33.85], [-2.42, 2.92, 32.46], [-4.92, 2.93, 32.16], [-3.0, 1.33, 31.77], [-4.16, 1.35, 30.25], [-2.27, 2.95, 30.12], [-4.78, 2.92, 29.8], [-8.7, 4.51, 40.65], [-6.85, 2.91, 40.29], [-0.49, 2.92, 40.25], [-1.65, 2.92, 38.68], [-8.6, 4.51, 38.3], [-2.24, 4.51, 37.99], [-7.84, 2.92, 36.6], [-1.48, 2.92, 36.26], [-8.39, 4.51, 35.91], [-0.7, 4.51, 34.54], [-7.61, 2.91, 34.19], [-1.26, 2.91, 33.85], [-6.85, 4.51, 32.47], [-0.5, 4.51, 32.15], [-7.44, 2.92, 31.77], [-8.58, 2.91, 30.24], [-6.67, 4.48, 30.11], [-0.27, 4.5, 29.82], [-4.27, 6.11, 40.65], [-2.42, 4.51, 40.29], [-4.92, 4.51, 40.25], [-6.08, 4.51, 38.68], [-4.17, 6.11, 38.3], [-6.67, 6.11, 37.99], [-3.41, 4.51, 36.6], [-5.91, 4.51, 36.26], [-3.96, 6.11, 35.91], [-5.13, 6.11, 34.54], [-3.17, 4.52, 34.19], [-5.69, 4.51, 33.85], [-2.42, 6.11, 32.45], [-4.92, 6.11, 32.15], [-3.01, 4.51, 31.77], [-4.2, 4.51, 30.31], [-2.27, 6.11, 30.12], [-4.76, 6.12, 29.83], [-8.7, 1.32, 40.65], [-6.85, 6.1, 40.29], [-0.49, 6.11, 40.25], [-1.65, 6.11, 38.68], [-8.6, 1.32, 38.3], [-2.24, 1.32, 37.99], [-7.84, 6.11, 36.6], [-1.48, 6.11, 36.26], [-8.39, 1.32, 35.91], [-0.7, 1.32, 34.54], [-7.61, 6.11, 34.19], [-1.26, 6.11, 33.84], [-6.85, 1.32, 32.46], [-0.5, 1.32, 32.11], [-7.43, 6.09, 31.77], [-8.58, 6.09, 30.31], [-6.66, 1.33, 30.17], [-0.32, 1.32, 29.75]], "relaxed_positions_A": [[-2.22, 2.78, 8.14], [-4.43, 1.64, 7.35], [-4.43, 0.09, 9.69], [-2.22, 4.72, 9.86], [-2.22, 3.19, 12.02], [-4.43, 1.73, 12.02], [-4.43, 0.0, 14.23], [-2.22, 4.65, 14.23], [-2.22, 3.19, 16.45], [-4.43, 1.73, 16.45], [-4.43, 0.0, 18.66], [-2.22, 4.65, 18.66], [-2.22, 3.19, 20.88], [-4.43, 1.73, 20.88], [-4.5, 0.11, 23.17], [-2.29, 4.74, 23.02], [-2.29, 3.21, 25.11], [-4.46, 1.76, 25.46], [-4.34, 6.16, 27.48], [-2.04, 4.45, 27.52], [-6.65, 2.78, 8.14], [-0.0, 1.64, 7.35], [-8.86, 0.09, 9.69], [-6.65, 4.72, 9.86], [-6.65, 3.19, 12.02], [0.0, 1.73, 12.02], [0.0, 0.0, 14.23], [-6.65, 4.65, 14.23], [-6.65, 3.19, 16.45], [0.0, 1.73, 16.45], [0.0, 0.0, 18.66], [-6.65, 4.65, 18.66], [-6.65, 3.19, 20.88], [0.0, 1.73, 20.88], [-8.84, 6.32, 23.06], [-6.62, 4.64, 23.08], [-6.73, 3.16, 25.29], [-0.1, 1.75, 25.2], [-9.01, 0.39, 27.62], [-6.83, 4.87, 27.24], [-4.17, 2.92, 40.67], [-2.32, 1.32, 40.32], [-4.82, 1.33, 40.28], [-5.98, 1.33, 38.7], [-4.07, 2.92, 38.33], [-6.57, 2.92, 38.01], [-3.31, 1.33, 36.63], [-5.81, 1.33, 36.29], [-3.86, 2.92, 35.94], [-5.03, 2.92, 34.56], [-3.13, 1.33, 34.23], [-5.63, 1.32, 33.88], [-2.37, 2.92, 32.48], [-4.89, 2.93, 32.19], [-2.97, 1.33, 31.78], [-4.15, 1.36, 30.19], [-2.26, 2.97, 30.15], [-4.76, 2.93, 29.83], [-8.6, 4.51, 40.67], [-6.75, 2.92, 40.32], [-0.39, 2.92, 40.28], [-1.55, 2.92, 38.7], [-8.5, 4.52, 38.33], [-2.14, 4.51, 38.01], [-7.74, 2.92, 36.63], [-1.38, 2.92, 36.29], [-8.29, 4.52, 35.94], [-0.6, 4.52, 34.56], [-7.55, 2.91, 34.23], [-1.2, 2.91, 33.88], [-6.81, 4.51, 32.51], [-0.46, 4.51, 32.21], [-7.4, 2.92, 31.8], [-8.57, 2.92, 30.24], [-6.69, 4.5, 30.16], [-0.27, 4.51, 29.91], [-4.17, 6.11, 40.67], [-2.32, 4.51, 40.32], [-4.82, 4.52, 40.28], [-5.98, 4.52, 38.7], [-4.07, 6.11, 38.33], [-6.57, 6.11, 38.01], [-3.31, 4.52, 36.63], [-5.81, 4.52, 36.29], [-3.86, 6.11, 35.94], [-5.03, 6.11, 34.56], [-3.11, 4.52, 34.22], [-5.62, 4.52, 33.88], [-2.38, 6.12, 32.48], [-4.88, 6.11, 32.17], [-2.97, 4.52, 31.8], [-4.18, 4.52, 30.33], [-2.25, 6.09, 30.16], [-4.74, 6.12, 29.84], [-8.6, 1.32, 40.67], [-6.75, 6.11, 40.32], [-0.39, 6.11, 40.28], [-1.55, 6.11, 38.7], [-8.5, 1.33, 38.33], [-2.14, 1.32, 38.01], [-7.74, 6.11, 36.63], [-1.38, 6.11, 36.29], [-8.29, 1.33, 35.94], [-0.6, 1.32, 34.56], [-7.55, 6.12, 34.23], [-1.2, 6.12, 33.88], [-6.8, 1.32, 32.49], [-0.48, 1.32, 32.12], [-7.39, 6.11, 31.81], [-8.56, 6.1, 30.33], [-6.65, 1.33, 30.2], [-0.27, 1.32, 29.76]], "largest_force_eV_per_A": 0.06}, "run_times": ["structure search with the learned potential PET-MAD and D3 (112 atoms): 181 s on 16 vCPUs (AMD EPYC).", "r²SCAN+rVV10 potentials and edges of a bulk crystal in our DFT code (4 atoms): 5 s on 16 vCPUs (AMD EPYC).", "HSE06 band edges of a bulk crystal in our DFT code (4 atoms): 8 s on 16 vCPUs (AMD EPYC).", "r²SCAN+rVV10 relaxation of a slab in our DFT code, 5 runs (40 to 112 atoms): 39 to 574 s each on 16 vCPUs (AMD EPYC).", "r²SCAN+rVV10 single point of a slab in our DFT code, 5 runs (40 to 112 atoms): 57 to 479 s each on 16 vCPUs (AMD EPYC, Intel Xeon)."]}